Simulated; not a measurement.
{"material": "amorphous Ge₄₀Si₇Se₅₃", "family": "chalcogenide glasses", "design": {"Ge": 40, "As": 0, "Sb": 0, "Si": 7, "Ga": 0, "chalcogens": {"Se": 100}}, "nominal_atomic_percent": {"Ge": 40, "Si": 7, "Se": 53.0}, "method": "One small cell of this glass, which a learned potential quenched from the melt. r²SCAN-D3 in the DFT code relaxed the atoms without spin, in a cell whose volume the potential had set, and HSE06 was run on the result. A gap lies between a cell's highest filled and lowest empty levels at Γ. The gap without tail states leaves about four orbitals per hundred atoms out of each band. The formation energy is from the elements' crystals, with no correction. The quench is many orders of magnitude faster than any real melt's, and the glass has no hydrogen or pores, so a deposited film may be denser or lighter. This composition may crystallise or unmix when it is really melted. In tests r²SCAN-D3 lowered the potential's resting cells by 20 to 75 meV/atom, so the potential's structures are approximate.", "check_against_measurements": "None of these values has been checked against measurements.", "atoms_in_the_cell": {"Ge": 32, "Se": 42, "Si": 5}, "shows_crystalline_order": false, "formation_energy_ev_per_atom": -0.185, "r2scan_gap_ev": 0.973, "r2scan_gap_without_tail_states_ev": 1.688, "hse06_gap_ev": 1.327, "hse06_gap_without_tail_states_ev": 2.099, "relaxation": {"converged": true, "steps": 22, "energy_change_ev": -2.948, "largest_force_left_ev_per_angstrom": 0.046}, "structure_from_the_learned_potential": {"cubic_cell_side_angstrom": 12.967, "positions_angstrom": {"Ge": [[3.627, 7.451, 10.183], [1.457, 10.937, 5.177], [4.09, 12.553, 3.459], [1.818, 4.421, 3.227], [5.707, 8.733, 7.7], [10.171, 3.735, 4.213], [10.341, 7.138, 6.467], [8.032, 1.788, 2.182], [10.76, 2.226, 10.139], [1.402, 5.904, 12.933], [1.066, 0.42, 4.693], [9.444, 10.608, 2.237], [2.816, 3.614, 10.514], [8.444, 8.351, 7.514], [1.338, 0.142, 0.994], [2.091, 9.47, 9.893], [8.94, 5.715, 1.125], [12.105, 1.469, 5.956], [8.681, 10.659, 10.796], [10.591, 4.831, 7.272], [6.232, 0.923, 11.555], [8.85, 0.234, 6.271], [11.054, 11.192, 4.069], [11.865, 10.262, 12.457], [1.105, 7.76, 2.814], [7.238, 11.725, 12.629], [4.293, 6.707, 1.885], [12.739, 9.297, 4.446], [7.081, 10.301, 2.926], [11.612, 9.991, 9.017], [5.434, 11.365, 9.804], [2.133, 10.697, 7.643]], "Se": [[12.29, 3.92, 5.738], [8.011, 2.291, 10.269], [2.43, 8.106, 0.714], [3.294, 1.179, 5.058], [8.668, 3.543, 6.345], [3.293, 10.326, 3.804], [0.399, 1.581, 2.625], [12.505, 8.149, 6.588], [2.891, 6.645, 4.056], [7.71, 11.713, 8.884], [10.925, 11.815, 10.866], [7.732, 5.727, 11.921], [9.622, 8.56, 9.698], [6.084, 2.653, 0.33], [0.177, 11.03, 1.367], [4.977, 4.857, 10.027], [11.156, 4.585, 9.531], [9.844, 7.031, 4.101], [3.716, 0.243, 1.19], [4.157, 1.369, 10.044], [2.827, 11.08, 11.544], [9.069, 12.704, 0.956], [7.466, 6.193, 8.376], [10.801, 0.779, 7.865], [3.552, 7.231, 7.61], [9.594, 10.835, 5.937], [5.953, 10.066, 0.84], [12.883, 5.73, 2.063], [4.558, 11.048, 7.42], [0.803, 1.19, 11.852], [3.21, 4.535, 1.092], [9.668, 3.221, 0.682], [5.746, 8.79, 10.207], [10.074, 9.045, 0.526], [6.448, 12.447, 3.912], [10.298, 1.118, 4.26], [1.279, 12.814, 8.46], [12.921, 8.684, 10.831], [5.179, 4.135, 6.168], [6.341, 8.508, 4.468], [6.967, 5.146, 2.713], [2.117, 3.83, 8.148]], "Si": [[4.023, 4.981, 7.947], [2.278, 0.078, 10.499], [7.601, 6.579, 4.386], [7.911, 3.511, 12.19], [7.143, 5.302, 6.339]]}}, "structure_relaxed_by_dft": {"cubic_cell_side_angstrom": 12.967, "positions_angstrom": {"Ge": [[3.507, 7.304, 10.204], [1.448, 10.91, 5.334], [4.19, 12.532, 3.698], [2.08, 4.407, 3.502], [5.712, 8.436, 7.682], [9.914, 3.706, 4.111], [10.202, 7.474, 6.375], [8.127, 1.846, 1.916], [10.947, 2.472, 10.06], [1.283, 5.632, 0.243], [1.059, 0.477, 4.925], [9.71, 10.6, 2.235], [2.578, 3.628, 10.27], [8.462, 9.166, 7.237], [1.399, 0.11, 1.39], [2.002, 9.272, 9.715], [9.038, 5.761, 1.017], [11.953, 1.649, 5.951], [8.866, 10.677, 10.614], [10.438, 5.127, 7.218], [6.472, 0.327, 10.715], [8.663, 0.185, 6.627], [11.412, 11.374, 3.917], [12.263, 10.211, 12.432], [1.083, 7.684, 3.0], [7.416, 11.602, 12.455], [4.21, 6.782, 1.869], [12.721, 9.283, 4.491], [7.272, 10.298, 2.833], [11.661, 10.117, 8.868], [4.966, 11.172, 10.117], [2.009, 10.938, 7.838]], "Se": [[12.062, 4.076, 5.591], [8.442, 2.415, 10.062], [1.994, 8.046, 0.786], [3.337, 1.19, 5.255], [8.593, 3.713, 6.384], [3.481, 10.347, 4.239], [0.476, 1.703, 2.868], [12.601, 7.824, 6.399], [3.016, 6.843, 4.157], [7.645, 11.85, 8.845], [10.979, 11.796, 10.742], [7.776, 5.669, 11.853], [9.598, 8.655, 9.491], [6.427, 2.347, 0.186], [0.368, 11.062, 2.012], [4.931, 4.435, 9.732], [11.26, 4.842, 9.346], [9.861, 7.022, 4.016], [3.766, 0.12, 1.402], [3.71, 1.412, 10.764], [2.738, 10.917, 11.435], [9.211, 12.587, 0.842], [7.202, 6.38, 8.174], [10.802, 0.952, 7.926], [3.304, 7.029, 7.705], [9.731, 10.953, 6.067], [6.225, 9.91, 0.719], [12.913, 5.568, 2.486], [4.353, 11.378, 7.787], [0.426, 0.83, 12.3], [3.321, 4.467, 1.273], [9.872, 3.254, 0.554], [5.649, 8.754, 10.251], [10.273, 9.035, 0.52], [6.593, 12.447, 3.804], [10.233, 1.156, 4.346], [0.885, 12.873, 8.787], [12.832, 8.434, 10.345], [5.081, 4.314, 5.779], [6.401, 8.621, 4.372], [6.978, 5.281, 2.515], [2.124, 3.463, 7.774]], "Si": [[3.939, 4.767, 7.75], [1.956, 0.054, 10.783], [7.604, 6.668, 4.186], [8.093, 3.458, 12.046], [7.026, 5.455, 6.15]]}}, "run_times": ["a learned potential's quench at 0.5 K/ps in LAMMPS, 4 melts to a run, 4 runs (400 atoms): 7,090 to 7,189 s each on 4 vCPUs (AMD EPYC).", "a learned potential's quench of 6 small cells in LAMMPS (80 atoms): 209 s on 4 vCPUs (AMD EPYC).", "r²SCAN-D3 relaxation, 6 runs (79 to 81 atoms): 82 to 441 s each on 16 vCPUs (AMD EPYC, Intel Xeon).", "r²SCAN-D3 single point, 6 runs (79 to 81 atoms): 16 to 42 s each on 16 vCPUs (Intel Xeon).", "HSE06 single point, 6 runs (79 to 81 atoms): 170 to 481 s each on 16 vCPUs (AMD EPYC, Intel Xeon)."]}